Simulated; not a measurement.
{"formula": "SrAuGe3", "space_group": "I4mm", "property": "plasma frequency and Fermi velocity", "method": {"name": "r²SCAN", "program": "The DFT code and BoltzTraP2 26.3.1", "known_error": "In our tests on 28 metals, its plasma frequencies missed the measured ones by 13% in the median and were mostly too high, most of all in the magnets Fe and FeSn, at 1.7 and 2.6 times the measured."}, "notes": ["BoltzTraP2 interpolated the bands from 180 irreducible k-points. The sums over the Fermi surface are at 300 K, without spin–orbit coupling. The plasma frequency is Drude's, unscreened. All electrons are taken to have one mean free path λ, which isn't calculated. Correlations that make electrons heavier are left out."], "structure": {"cell": {"a": 4.611, "c": 10.206}, "sites": [["Sr", "2a", 0, 0, 0], ["Au", "2a", 0, 0, 0.3639], ["Ge", "2a", 0, 0, 0.6145], ["Ge", "4b", 0, 0.5, 0.2449]], "relaxed_in": "r²SCAN", "starting_structure": "a guess, made by putting other elements into a known structure and scaling its cell"}, "values": {"plasma_frequency_eV": 5.03, "rms_fermi_velocity_1e5_m_per_s": 9.1, "resistivity_times_mean_free_path_1e-16_ohm_m2": 19.6, "lowest_plasma_frequency_eV": 2.45, "highest_plasma_frequency_eV": 5.91, "resistivity_times_mean_free_path_along_best_axis_1e-16_ohm_m2": 14.7, "resistivity_times_mean_free_path_along_worst_axis_1e-16_ohm_m2": 59.9}, "ground_state": {"method": "r²SCAN", "program": "dft", "energy_above_hull_meV_per_atom": 47, "magnetic_order": "none"}, "notes_on_the_results": {"notes": ["The plasma frequency is 5.91 eV in the ab plane and 2.45 along c, with a root mean square of 5.03. On their own k-mesh, these sums have 0.25 states per eV and atom at the Fermi level.", "The resistivity times λ is 14.7 × 10⁻¹⁶ Ω m² in the ab plane and 59.9 along c, with a harmonic mean of 19.6."]}, "run_times": {"this_property": ["r²SCAN single point with band energies, 3 runs (5 atoms, 400 k-points): from 18 s (bands at 84 k-points) to 52 s (bands at 320 k-points) on 4 vCPUs (AMD EPYC), summing to 94 s.", "BoltzTraP2, band interpolation and Boltzmann transport, 2 runs (5 atoms, 4 bands): 11 s (84 irreducible k-points) and 11 s (180 irreducible k-points) on 4 vCPUs (AMD EPYC).", "Together these used 7.7 vCPU-minutes."]}}